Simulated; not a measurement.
{"series": "Adsorption of SiMe3Cl on hydroxylated HfO₂", "what_changes": "its form and face", "about": "These values are gathered from the members' own records, and the series may have further members that aren't given here. A pair of members is compared in the methods that have both. The methods disagree on it if two put it in opposite orders, each by more than any stated margin, and it's otherwise too close to tell if one is within that margin. Signs are counted likewise. A percentage is null where the mean size is within the margin. Agreement between methods doesn't show that they're right.", "quantities": [{"quantity": "adsorption energy, in eV", "methods_and_checks": ["Plane-wave PAW DFT, with one adsorbate in a periodic slab's cell. A learned potential proposed the poses, r²SCAN+rVV10 relaxed the best, and the other functionals took its lowest structure, which they relaxed again on metals and left as it was elsewhere, so another form may be lower in them. Each value is for the lowest structure found in which the adsorbate stays whole, counted from the clean slab and the free adsorbate, and is negative for binding. A member that reacted in every start, or in effect in its lowest structure, is missing. Reactions weren't searched for and no barrier was calculated, so a member with no remark on a lower product may be only metastable too. Members can also differ in their cell, as each one's coverage shows, and unlike surfaces in their slab's thickness and in how fully they're ended."], "members": [{"member": "hydroxylated monoclinic HfO₂(-111), with 2.3 terminal OH and 2.3 bridging OH per nm²", "note": "0.8 per nm²; Cl bonded to the surface's Hf at 2.85 Å; the search also met a lower product of a reaction, at -1.88 eV in r²SCAN+rVV10; its class is unchecked against measurements", "r²SCAN+rVV10": -0.85, "rev-vdW-DF2": -0.68, "RPBE-D3": -0.7, "HSE06-D3": -0.95, "ωB97M-V": -0.9}, {"member": "hydroxylated monoclinic HfO₂(001), with 7.6 bridging OH per nm²", "note": "0.9 per nm²; Cl partly bonded to the surface's Hf at 3.17 Å, hydrogen-bonded; the search also met a lower product of a reaction, at -1.40 eV in r²SCAN+rVV10; its class is unchecked against measurements", "r²SCAN+rVV10": -0.66, "rev-vdW-DF2": -0.54, "RPBE-D3": -0.57, "HSE06-D3": -0.75, "ωB97M-V": -0.71}, {"member": "amorphous HfO₂ with 6.7 OH per nm²", "note": "0.8 per nm²; Cl bonded to the surface's Hf at 3.07 Å, reaching below the outermost atoms; its class is unchecked against measurements", "r²SCAN+rVV10": -0.86, "rev-vdW-DF2": -0.72, "RPBE-D3": -0.82, "HSE06-D3": -1.03, "ωB97M-V": -0.94}], "agreement": {"margin": 0.05, "all methods": {"on_each_member's_sign": {"agree": 3, "disagree": 0}, "on_each_pair's_order": {"agree": 2, "disagree": 0, "too_close_to_tell": 1}}, "rev-vdW-DF2 against r²SCAN+rVV10": {"on_each_member's_sign": {"agree": 3, "disagree": 0}, "on_each_pair's_order": {"agree": 2, "disagree": 0, "too_close_to_tell": 1}, "mean_difference": 0.143, "mean_absolute_difference_as_percent_of_the_mean_size": 18.1, "mean_absolute_difference_in_changes_between_members_as_percent_of_their_mean_size": 25.0}, "RPBE-D3 against r²SCAN+rVV10": {"on_each_member's_sign": {"agree": 3, "disagree": 0}, "on_each_pair's_order": {"agree": 2, "disagree": 0, "too_close_to_tell": 1}, "mean_difference": 0.0933, "mean_absolute_difference_as_percent_of_the_mean_size": 11.8, "mean_absolute_difference_in_changes_between_members_as_percent_of_their_mean_size": 55.0}, "HSE06-D3 against r²SCAN+rVV10": {"on_each_member's_sign": {"agree": 3, "disagree": 0}, "on_each_pair's_order": {"agree": 2, "disagree": 0, "too_close_to_tell": 1}, "mean_difference": -0.12, "mean_absolute_difference_as_percent_of_the_mean_size": 15.2, "mean_absolute_difference_in_changes_between_members_as_percent_of_their_mean_size": 40.0}, "ωB97M-V against r²SCAN+rVV10": {"on_each_member's_sign": {"agree": 3, "disagree": 0}, "on_each_pair's_order": {"agree": 2, "disagree": 0, "too_close_to_tell": 1}, "mean_difference": -0.06, "mean_absolute_difference_as_percent_of_the_mean_size": 7.6, "mean_absolute_difference_in_changes_between_members_as_percent_of_their_mean_size": 15.0}}}]}